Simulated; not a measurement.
{"what": "One Cl atom of 5 eV hits a rearranged form of bare β-Si₃N₄(0001), along the normal, as an ion from a plasma would", "aimed_at": "a point 0.1 Å from the highest Si atom", "series": "Other records change one of the energy, the projectile, the angle, the aim and the surface.", "method": "Born–Oppenheimer dynamics on r²SCAN forces from plane-wave PAW DFT in VASP, at a cutoff of 400 eV, with the PAW files Si_GW, N_GW_new, H_GW and Cl_h, the Γ point, Gaussian smearing of 0.08 eV and no dipole correction. Our script moved the atoms by velocity Verlet, with a varying time step. The slab was relaxed in r²SCAN, to forces of 0.02 eV/Å, and starts at rest, with no thermal or zero-point motion. The Cl arrives as a neutral atom with 5 eV far from the surface, and stands for an ion that has been neutralised on its way in. It starts spin-polarised, and the total spin is free to change. The atoms at the slab's back are on weak springs, with friction and a mass of at least 16 daltons, so that they take up the shock as a deep solid would. Atoms over 4.9 Å to the side of the first contact have a weaker friction, which takes up what would have spread sideways, unless the projectile has touched them or they're off their sites. Spin-polarised states are tried as atoms come loose. They're also tried every 70 steps while a bond is broken. If a trial's state is lower, and the atom or group that gains the moment is loose, that gets the difference back as motion, having been pulled back by too high a state. Otherwise the difference is lost. Whatever comes clear of the slab is taken out of the cell, and its energy is corrected for the rest of its way by calculating it and the slab apart. The run ends 60 fs after the last atom had 1 eV or was on its way out, or at a limit of time or steps. It goes on for up to 510 fs after the hardest collision while a halogen, or a projectile heavier than He, is driven in and most of the energy is potential, since it may then rebound. If a bond has changed, an atom other than H is over 2 Å from its place, or the slab has gained or lost an atom, it's then relaxed with its back held, which is a sudden quench.", "surface": "The slab was cut from the bulk crystal, with five atomic planes. Its lowest layers are held at the bulk's places, and their cut bonds are capped with H. Its top was annealed with the learned potential PET-MAD-S 1.6, and r²SCAN+rVV10 then chose among several forms. This is the cleaved face, whose threefold Si and twofold N atoms have states in the gap. The crystal's own narrow channels run straight through the slab, to its held back. All that, and any count in its name, describes the surface as it was first made. A further search with nothing added, on learned potentials and then in DFT, found a rearranged form, which is the start here. Its energy against the first, in eV a cell, is -1.51 in r²SCAN+rVV10, -1.93 in RPBE and -1.71 in rev-vdW-DF2. Back bonds broken: 3 Si–N. New ones: 9 Si–N. Pairs of tetrahedra that share an edge, which may be unusually reactive: 9, against 0 at first. A real surface needn't have this form. The cell is Si₄₅N₆₀H₁₈, over 150 Å², and 7.5 Å thick. Here only 60 atoms count as its back, and the rest are free.", "known_errors": "This is one trajectory, and no yield or mean. The first collision changes smoothly with the aim and the energy, but what leaves and what damage stays can change wholly with a shift of a few tenths of an Å, as a real surface's vibrations would bring. The surface is undamaged, where one under a plasma is soon disordered. The electrons stay in their ground state, so an ion's neutralisation energy and any heating of the electrons are left out. The usual cells' sizes and frictions were tested with the learned potential NEP89 and a ZBL repulsion, on 780 impacts of Ar at 25 to 75 eV on 13 surfaces, against cells of about 800 to 1,500 atoms, which for the amorphous ones were wider but no deeper. The projectile's fate was the same in 97%, and the energy that it kept differed by a mean 0.4% of the impact's. Where either cell lost an atom off its top, both lost as many in about 70%. The counts of broken bonds differed by 28% of their mean. This sort of impact hasn't been checked against measurements.", "depths": "Depths count down from the host's top, which is the highest atom of its own elements in the slab at rest, outside any loose molecule, and are negative above that. Bonds are judged by distance.", "first_atoms_near_the_line_of_flight_in_r²SCAN": [{"atom": "Si", "depth_Å": 0.61, "off_the_line_by_Å": 0.1, "bonded_to": "4 N", "its_shortest_bond_Å": 1.68, "Bader_charge_e": 3.01}, {"atom": "N", "depth_Å": 0.0, "off_the_line_by_Å": 1.66, "bonded_to": "2 Si", "its_shortest_bond_Å": 1.63, "Bader_charge_e": -2.14}, {"atom": "N", "depth_Å": 0.46, "off_the_line_by_Å": 1.78, "bonded_to": "3 Si", "its_shortest_bond_Å": 1.74, "Bader_charge_e": -2.22}, {"atom": "N", "depth_Å": 0.78, "off_the_line_by_Å": 1.71, "bonded_to": "3 Si", "its_shortest_bond_Å": 1.73, "Bader_charge_e": -2.25}], "outcome_in_r²SCAN": "The Cl stays, and once relaxed lies 1.7 Å above the host's top, bonded to 1 Si (2.16 Å). Nothing leaves within 251 fs. Once relaxed, the slab's remaining atoms are within 0.4 Å of their places, and no bond between them is broken or new.", "the_trajectory_in_r²SCAN": {"fs": 251, "steps": 100, "the_projectile's_greatest_depth_Å": -1.08, "its_closest_approaches_Å": {"N": 2.18, "Si": 1.66}, "greatest_kinetic_energy_of_one_of_the_slab's_atoms_eV": {"Si": {"in_the_trajectory": 2.25, "from_a_head-on_collision_of_two_free_atoms": 4.93}, "N": {"in_the_trajectory": 0.9, "from_a_head-on_collision_of_two_free_atoms": 4.06}}, "where_the_energy_is_at_the_end_eV": {"the_motion_of_all_that_left": 0.0, "the_motion_of_all_that_stayed": 1.51, "potential_energy": 0.29, "taken_up_by_friction": 3.27, "lost_by_the_total's_error": -0.08}, "some_steps": {"columns": ["fs", "the projectile's depth, Å", "its kinetic energy, eV", "its nearest atom, Å", "the slab's kinetic energy, eV", "the potential energy, eV"], "rows": [[1.3, -3.18, 5.27, "N 3.59", 0.0, -0.26], [13.0, -2.55, 5.47, "N 3.05", 0.02, -0.48], [24.4, -1.92, 5.8, "Si 2.48", 0.1, -0.88], [36.0, -1.3, 3.72, "Si 1.79", 0.39, 0.9], [40.4, -1.14, 1.08, "Si 1.66", 1.16, 2.85], [76.9, -1.45, 0.25, "Si 2.38", 2.49, 2.19], [119.0, -1.6, 0.23, "Si 2.08", 2.66, 1.46], [161.2, -2.03, 0.1, "Si 2.45", 2.38, 1.17], [203.3, -1.84, 0.26, "Si 2.13", 1.76, 0.72], [245.4, -1.73, 0.08, "Si 2.23", 1.75, 0.05]]}}, "the_hardest_collision": {"about": "The step with the greatest force on the projectile, before anything had left. Its potential energy counts from the slab at rest and the projectile far away, and is a single point in each method on r²SCAN's structures.", "fs": 40.4, "depth_Å": -1.14, "nearest_atom": "Si", "distance_Å": 1.66, "r²SCAN_force_eV_per_Å": 21.4, "the_projectile's_kinetic_energy_eV": 1.08, "potential_energy_eV": {"r²SCAN": 2.86, "r²SCAN+rVV10": 2.73, "PBEsol": 2.55, "RPBE": 3.39}, "the_methods'_spread": "0.84 eV, which is 17% of the impact's energy"}, "afterwards": {"about": "The slab was relaxed in r²SCAN to forces of 0.05 eV/Å, which can leave a few tenths of an eV of strain. The lasting energy is that of this slab over the untouched slab's and the free projectile's. The other methods' are single points on r²SCAN's structures.", "lasting_energy_eV (negative is downhill)": {"r²SCAN": -1.34, "r²SCAN+rVV10": -1.46, "PBEsol": -1.59, "RPBE": -1.12}, "methods_on_its_sign": "they agree", "net_moment_before_and_after_μB": [0.0, 1.0], "the_projectile's_place": "-0.14 0.13 1.74"}, "starting_structure": {"about": "36 atoms at and beneath the first contact, relaxed in r²SCAN. All places are in Cartesian Å, with x and y from the aim, and z from the host's top. The line of flight crosses x = y = 0 at z = -0.61.", "cell": [[-6.579, 11.395, 0.0], [-13.158, 0.0, 0.0], [0.0, 0.0, 21.5]], "r²SCAN_gap_on_these_k-points_eV": 3.24, "atoms": ["N -1.66 -0.15 0.00", "N 1.42 1.08 -0.46", "N -2.75 2.45 -0.53", "N 3.83 -1.34 -0.53", "Si -0.09 -0.03 -0.61", "Si -2.83 0.76 -0.66", "Si 3.75 -3.03 -0.66", "N 1.02 -1.37 -0.78", "Si 2.49 -0.23 -0.90", "N -0.08 3.37 -1.71", "N -0.08 -4.23 -1.71", "Si 0.83 -2.71 -1.86", "Si 0.83 4.89 -1.86", "N -4.08 0.49 -1.88", "N 2.50 -3.31 -1.88", "N 2.50 4.29 -1.88", "Si -1.80 3.04 -1.93", "Si 4.78 -0.76 -1.93", "Si -1.80 -4.55 -1.93", "Si 0.87 1.90 -1.94", "N 3.69 0.58 -1.99", "N -2.89 -3.22 -1.99", "N -0.31 0.67 -2.19", "N 0.24 -1.99 -3.36", "Si -3.06 -2.25 -3.39", "N 1.83 1.86 -3.40", "Si 3.52 1.55 -3.39", "N -2.30 2.14 -3.40", "N -2.26 -0.73 -3.42", "Si -0.58 -0.43 -3.44", "Si -3.27 0.68 -3.44", "Si 3.31 -3.12 -3.44", "N -0.09 0.39 -4.86", "Si 0.93 1.79 -4.86", "Si 0.56 -2.84 -4.86", "N -0.11 3.16 -4.86"]}, "run_times": ["r²SCAN relaxation in VASP (123 atoms): 603 s on 32 vCPUs (Intel Xeon).", "single points of a free atom or molecule in VASP, in several spin states (r²SCAN) (1 atoms): 28 s on 16 vCPUs (AMD EPYC).", "a leg of a r²SCAN trajectory in VASP, 2 runs (124 atoms): 4,520 to 7,451 s each on 32 vCPUs (AMD EPYC).", "single points in VASP (r²SCAN, r²SCAN+rVV10, PBEsol, RPBE), 3 runs (123 to 124 atoms): 284 to 472 s each on 32 vCPUs (AMD EPYC).", "single points of a free atom or molecule in VASP, in several spin states (r²SCAN, r²SCAN+rVV10, PBEsol, RPBE) (1 atoms): 68 s on 16 vCPUs (AMD EPYC).", "r²SCAN relaxation in VASP, after an impact (124 atoms): 1,055 s on 32 vCPUs (AMD EPYC).", "r²SCAN single point in VASP, with Bader's charges by critic2 (123 atoms): 191 s on 32 vCPUs (Intel Xeon)."]}